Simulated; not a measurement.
{"property": "segregation of a dopant, solute or vacancy to a planar fault", "host": "ZrN", "host_structure": "rock-salt", "fault": "coherent twin boundary through the cations on (1 1 1)", "guest": "Ge on a site of Zr", "series": ["Guests on sites of Zr at the coherent twin boundary through the cations on (1 1 1) in rock-salt ZrN"], "definition": "A segregation energy is that of the cell with the guest at a site, less that with it at the reference, 8.0 Å from the fault's middle. A negative one means that the fault binds the guest. The crystal is mirrored across the boundary.", "method": "r²SCAN, with plane waves and PAW, in a fixed periodic cell of 252 sites, in which the faults lie 19 Å apart and the guest 9.7 Å from its images. The learned potential PET-MAD, which knows no charge, relaxed 12 starts, with the guest or its neighbours pushed off each site. r²SCAN relaxed every atom, from each ideal site and from a form off it, keeping each start's symmetry. The plane waves faded out smoothly about a cutoff of 510 eV, with Gaussian smearing of 0.2 eV, and energies are taken to zero width. It was relaxed on 3×3×1 k-points, and its energy is on 8×8×2. The DFT code's search for lower electronic states ran on each final structure, on the coarser mesh, and included magnetic ones. PBEsol and RPBE repeated the main sites as single points on r²SCAN's structures, at 480 and 480 eV. The structures were scaled by 0.993 for PBEsol and 1.007 for RPBE, which brings the pure host to that functional's own volume. There is no spin–orbit coupling, and no vibration or temperature. Neighbours are listed out to 2.80 Å, or to 1.22 times the nearest one's distance if that is more. The guest was also pushed 0.3 Å and relaxed again, at the twin's own site along the normal and both ways in the plane, and at the farthest site along the normal.", "known_errors": "These segregation energies haven't been checked against measurements. Wider or longer cells, or denser k-meshes, moved the energies of ten substitutional solutes in nonmagnetic elemental metals by 0.005 eV (5%) on average, and at most by 0.02. Larger cells weren't tried in compounds. A search with three times the starts and no symmetry changed one of 13 cases drawn at random, none of them an interstitial, by over 0.01 eV. That was Ni in TiN, by 0.06, which can leave its site in several directions. A metal's expansion is an estimate, corrected by the finer mesh's stress and a guessed stiffness, and can differ by 0.05 Å from its relaxed structure's.", "doubts": ["Some of these results are doubtful; see the notes after them."], "segregation_energy_on_the_site_nearest_the_fault's_middle_eV": {"r2SCAN": -0.016, "PBEsol": 0.227, "RPBE": 0.075}, "agreement": "The methods disagree on the sign. They span 0.243, or 229% of their mean size.", "lowest_site_near_the_fault": {"height_ang": -2.68, "segregation_energy_eV": {"r2SCAN": -0.105, "PBEsol": -0.064, "RPBE": -0.073}}, "sites": [{"height_ang": 0.0, "segregation_energy_eV": {"r2SCAN": -0.016, "PBEsol": 0.227, "RPBE": 0.075}, "r2SCAN": {"without_the_guest": {"neighbours_ang": "6 N at 2.339", "bader_charge_e": 1.74}, "neighbours_ang": "2 N at 2.110, 4 N at 2.713", "move_off_the_site_ang": 0.47, "bader_charge_e": 0.44, "segregation_on_the_coarser_mesh_eV": -0.078}}, {"height_ang": -2.68, "segregation_energy_eV": {"r2SCAN": -0.105, "PBEsol": -0.064, "RPBE": -0.073}, "r2SCAN": {"without_the_guest": {"neighbours_ang": "3 N at 2.266, 3 N at 2.285", "bader_charge_e": 2.06}, "neighbours_ang": "3 N at 2.196, 3 N at 2.441", "move_off_the_site_ang": 0.14, "bader_charge_e": 1.1, "segregation_on_the_coarser_mesh_eV": -0.074}}, {"height_ang": -5.34, "segregation_energy_eV": {"r2SCAN": -0.038}, "r2SCAN": {"without_the_guest": {"neighbours_ang": "3 N at 2.289, 3 N at 2.311", "bader_charge_e": 1.95}, "neighbours_ang": "3 N at 2.262, 3 N at 2.373", "move_off_the_site_ang": 0.03, "bader_charge_e": 1.1, "segregation_on_the_coarser_mesh_eV": -0.08}}, {"height_ang": -7.97, "role": "the reference", "stands_at_eV": 0.0, "r2SCAN": {"without_the_guest": {"neighbours_ang": "3 N at 2.286, 3 N at 2.297", "bader_charge_e": 1.98}, "neighbours_ang": "3 N at 2.296, 3 N at 2.323", "move_off_the_site_ang": 0.04, "bader_charge_e": 1.11}}], "change_in_the_fault's_energy_for_each_percent_of_those_sites_mJ_per_m2": {"about": "It's an estimate for dilute guests spread at random, with no segregation. One part sums the energies on the 3 atomic planes of Zr nearest the fault, and is uncertain by about 2.0, from the reference alone. The other is from the fault's own stress, as each per cent changes the lattice by +0.017%, taken as alike along all axes.", "r2SCAN": -3.1, "its_parts": {"from_the_sites": -4.0, "from_the_lattice": 0.9}}, "relaxation_volume_at_the_reference_from_the_cell's_pressure_r2SCAN_ang3": 1.2, "clean_fault_r2SCAN": {"energy_mJ_per_m2": 43.8, "expansion_along_the_normal_ang": 0.08, "volume_for_each_site_ang3": 12.1}, "perfect_crystal_r2SCAN": {"space_group": "Fm-3m (225)", "unstrained_cell_to_which_the_indices_refer": {"a_ang": 4.586, "b_ang": 4.586, "c_ang": 4.586, "alpha": 90.0, "beta": 90.0, "gamma": 90.0}, "bulk_modulus_at_fixed_shape_and_sites_GPa": 262}, "structures_r2SCAN": {"about": "The atoms are those nearest the guest, in Å from it, with z along the fault's normal.", "cell_ang": [[9.729, 0.0, 0.0], [-4.864, 8.425, 0.0], [0.0, 0.0, 37.212]], "at_a_height_of_0.0_ang": ["Ge 0.000 0.000 0.000", "N -1.330 -0.768 -1.447", "N -1.330 -0.768 1.447", "N 0.427 2.232 -1.483", "N 0.427 2.232 1.483", "N 2.146 -0.746 -1.483", "N 2.146 -0.746 1.483", "Zr -1.246 -2.617 0.000", "Zr -2.890 0.230 0.000", "Zr 0.426 -1.630 -2.667", "Zr 0.426 -1.630 2.667", "Zr -1.199 1.184 -2.667", "Zr -1.199 1.184 2.667", "Zr 2.018 -2.539 0.000", "Zr -1.190 3.017 0.000", "Zr 1.995 1.152 -2.635", "Zr 1.995 1.152 2.635", "Zr 1.988 3.054 0.000", "Zr 3.639 0.195 0.000", "N 0.402 -3.511 -1.400", "N 0.402 -3.511 1.400", "N -2.839 2.104 -1.400", "N -2.839 2.104 1.400", "N 0.406 0.234 -3.993", "N 0.406 0.234 3.993"], "at_the_reference": ["Ge 0.000 0.000 0.000", "N -1.637 -0.945 -1.303", "N 0.000 1.891 -1.303", "N 1.637 -0.945 -1.303", "N 1.629 0.941 1.362", "N 0.000 -1.881 1.362", "N -1.629 0.941 1.362", "Zr 1.625 0.938 -2.627", "Zr 0.000 -1.877 -2.627", "Zr -1.625 0.938 -2.627", "Zr 1.624 2.811 0.043", "Zr -1.622 -2.812 0.043", "Zr 3.246 0.001 0.043", "Zr 1.622 -2.812 0.043", "Zr -3.246 0.001 0.043", "Zr -1.624 2.811 0.043", "Zr -1.616 -0.933 2.668", "Zr 0.000 1.866 2.668", "Zr 1.616 -0.933 2.668", "N 0.000 0.000 -3.926", "N 3.238 1.869 -1.290", "N 0.000 -3.739 -1.290", "N -3.238 1.869 -1.290", "N 3.239 -1.870 1.347", "N 0.000 3.740 1.347", "N -3.239 -1.870 1.347", "N 0.000 0.000 4.018"]}, "notes_on_the_results": {"doubts": ["The two farthest sites differ by 0.038 eV, or 36% of the largest energy near the fault, so the reference is that uncertain."]}, "run_times": ["r²SCAN relaxation of the perfect crystal, in the DFT code (2 atoms): 22 s on 8 vCPUs (AMD EPYC).", "a search of a boundary's structures on the learned potential PET-MAD (28 atoms): 44 s on 16 vCPUs (Intel Xeon).", "r²SCAN relaxation of a fault, with single points of it and of the perfect crystal, in the DFT code (28 atoms): 509 s on 16 vCPUs (AMD EPYC).", "a search of a guest's sites and forms on the learned potential PET-MAD (252 atoms): 102 s on 16 vCPUs (AMD EPYC).", "r²SCAN runs of the wide cell without a guest, in the DFT code, 2 runs (252 atoms): 316 to 936 s each on 16 vCPUs (AMD EPYC, Intel Xeon).", "r²SCAN relaxation and single point of a guest at one site, in the DFT code, 12 runs (252 atoms): 87 to 136 s each on one H100.", "PBEsol search for the perfect crystal's volume, in the DFT code (2 atoms): 23 s on 8 vCPUs (Intel Xeon).", "PBEsol single points on r²SCAN's structures, in the DFT code, 3 runs (252 atoms): 42 to 60 s each on one H100.", "RPBE search for the perfect crystal's volume, in the DFT code (2 atoms): 23 s on 8 vCPUs (Intel Xeon).", "RPBE single points on r²SCAN's structures, in the DFT code, 2 runs (252 atoms): 2,187 to 2,485 s each on 16 vCPUs (AMD EPYC, Intel Xeon).", "RPBE single points on r²SCAN's structures, in the DFT code (252 atoms): 43 s on one H100."]}